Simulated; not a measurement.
{"series": "Reactions with Si2Cl6 in the gas: silylation, by its Si–SiCl3, at a precursor's CH2CHCH2", "what_changes": "the precursor, which may be a fragment of one or the product of its earlier exchanges, and may never have been made", "about": "These values are gathered from the members' own records, and the series may have further members that aren't given here. A pair of members is compared in the methods that have both. The methods disagree on it if two put it in opposite orders, each by more than any stated margin, and it's otherwise too close to tell if one is within that margin. Signs are counted likewise. A percentage is null where the mean size is within the margin. Agreement between methods doesn't show that they're right.", "quantities": [{"quantity": "the reaction's enthalpy at 298 K, in kJ/mol", "methods_and_checks": ["Single points in def2-TZVPD in PySCF, on ωB97X-D3(BJ) structures (or in a few cases ωB97X-V's) that the learned potential OrbMol-v2 proposed, with harmonic thermal terms. Each is one reaction of free molecules in the gas, which was listed by rule, and the pair may react faster in another way. Against measurements on small molecules, ωB97M-V missed three of our five marks. Its reaction enthalpies are off by 7 kJ/mol on average (8%) in 27 cases with no transition metal, which passed, and by 20 (24%) in 14 with one, which missed. Its 16 rates of abstraction are off threefold on average, which passed. Its 12 other rates are off twentyfold, and their changes between like cases by 106%, which missed. The worst are its only two of transition metals: Ti(NMe2)4 with NH3 is ten million times too slow, for no known reason, and Fe(CO)4 with H2, which changes spin, 20,000 times too fast. Its 20 activation energies are off by 7 kJ/mol (42%), which missed. In that order CCSD(T), which lacks that Ti case, is off by 6%, 16%, elevenfold, eightfold and 21%. Four more cases have no calculated rate. Nearly all the rates are of silanes and germanes, and none is of Mo, W, Ru, Rh or Ir, nor of an exchange between centres, a silylation, an addition to an oxo or a transfer of O."], "members": [{"member": "Co(CH2CHCH2)(CO)3 + Si2Cl6 → Co(SiCl3)(CO)3 + SiCl3CH2CHCH2", "note": "Its own record has doubts.", "ωB97M-V": -11.1, "PW6B95-D3(BJ)": -4.5, "PBE0-D3(BJ)": 0.1, "r²SCAN-D4": 7.5}, {"member": "Mo(CH2CHCH2)Cp(CO)2 + Si2Cl6 → Mo(SiCl3)Cp(CO)2 + SiCl3CH2CHCH2 (Cp is cyclopentadienyl, C5H5)", "note": "Its own record has doubts.", "ωB97M-V": -2.4, "PW6B95-D3(BJ)": 6.9, "PBE0-D3(BJ)": 15.7, "r²SCAN-D4": 19.9}, {"member": "Ni(CH2CHCH2)Cp + Si2Cl6 → Ni(SiCl3)Cp + SiCl3CH2CHCH2 (Cp is cyclopentadienyl, C5H5) (Ni(SiCl3)Cp as a triplet)", "note": "Its own record has doubts.", "ωB97M-V": 8.8, "PW6B95-D3(BJ)": 18.7, "PBE0-D3(BJ)": 15.4, "r²SCAN-D4": 53.3}, {"member": "Rh(CH2CHCH2)3 + Si2Cl6 → Rh(CH2CHCH2)2(SiCl3) + SiCl3CH2CHCH2", "note": "Its own record has doubts.", "ωB97M-V": -115.4, "PW6B95-D3(BJ)": -107.1, "PBE0-D3(BJ)": -100.6, "r²SCAN-D4": -89.5}], "agreement": {"margin": 4.0, "all methods": {"on_each_member's_sign": {"agree": 2, "disagree": 1, "too_close_to_tell": 1}, "on_each_pair's_order": {"agree": 5, "disagree": 0, "too_close_to_tell": 1}}, "PW6B95-D3(BJ) against ωB97M-V": {"on_each_member's_sign": {"agree": 3, "disagree": 0, "too_close_to_tell": 1}, "on_each_pair's_order": {"agree": 6, "disagree": 0}, "mean_difference": 8.53, "mean_absolute_difference_as_percent_of_the_mean_size": 24.8, "mean_absolute_difference_in_changes_between_members_as_percent_of_their_mean_size": 2.9}, "PBE0-D3(BJ) against ωB97M-V": {"on_each_member's_sign": {"agree": 2, "disagree": 0, "too_close_to_tell": 2}, "on_each_pair's_order": {"agree": 5, "disagree": 0, "too_close_to_tell": 1}, "mean_difference": 12.7, "mean_absolute_difference_as_percent_of_the_mean_size": 36.8, "mean_absolute_difference_in_changes_between_members_as_percent_of_their_mean_size": 10.0}, "r²SCAN-D4 against ωB97M-V": {"on_each_member's_sign": {"agree": 2, "disagree": 1, "too_close_to_tell": 1}, "on_each_pair's_order": {"agree": 6, "disagree": 0}, "mean_difference": 27.8, "mean_absolute_difference_as_percent_of_the_mean_size": 80.8, "mean_absolute_difference_in_changes_between_members_as_percent_of_their_mean_size": 21.3}}}, {"quantity": "the enthalpy of the fastest path's highest saddle over the free reactants at 298 K, in kJ/mol", "methods_and_checks": ["Single points in def2-TZVPD in PySCF, on ωB97X-D3(BJ) structures (or in a few cases ωB97X-V's) that the learned potential OrbMol-v2 proposed, with harmonic thermal terms. Each is one reaction of free molecules in the gas, which was listed by rule, and the pair may react faster in another way. Against measurements on small molecules, ωB97M-V missed three of our five marks. Its reaction enthalpies are off by 7 kJ/mol on average (8%) in 27 cases with no transition metal, which passed, and by 20 (24%) in 14 with one, which missed. Its 16 rates of abstraction are off threefold on average, which passed. Its 12 other rates are off twentyfold, and their changes between like cases by 106%, which missed. The worst are its only two of transition metals: Ti(NMe2)4 with NH3 is ten million times too slow, for no known reason, and Fe(CO)4 with H2, which changes spin, 20,000 times too fast. Its 20 activation energies are off by 7 kJ/mol (42%), which missed. In that order CCSD(T), which lacks that Ti case, is off by 6%, 16%, elevenfold, eightfold and 21%. Four more cases have no calculated rate. Nearly all the rates are of silanes and germanes, and none is of Mo, W, Ru, Rh or Ir, nor of an exchange between centres, a silylation, an addition to an oxo or a transfer of O."], "members": [{"member": "Co(CH2CHCH2)(CO)3 + Si2Cl6 → Co(SiCl3)(CO)3 + SiCl3CH2CHCH2", "note": "Its own record has doubts.", "ωB97M-V": 147.6, "PW6B95-D3(BJ)": 136.8, "PBE0-D3(BJ)": 160.6, "r²SCAN-D4": 202.6}, {"member": "Mo(CH2CHCH2)Cp(CO)2 + Si2Cl6 → Mo(SiCl3)Cp(CO)2 + SiCl3CH2CHCH2 (Cp is cyclopentadienyl, C5H5)", "note": "Its own record has doubts.", "ωB97M-V": 158.3, "PW6B95-D3(BJ)": 165.5, "PBE0-D3(BJ)": 170.5, "r²SCAN-D4": 188.0}, {"member": "Ni(CH2CHCH2)Cp + Si2Cl6 → Ni(SiCl3)Cp + SiCl3CH2CHCH2 (Cp is cyclopentadienyl, C5H5) (Ni(SiCl3)Cp as a triplet)", "note": "Its own record has doubts.", "ωB97M-V": 79.1, "PW6B95-D3(BJ)": 83.3, "PBE0-D3(BJ)": 84.4, "r²SCAN-D4": 132.9}, {"member": "Rh(CH2CHCH2)3 + Si2Cl6 → Rh(CH2CHCH2)2(SiCl3) + SiCl3CH2CHCH2", "note": "Its own record has doubts.", "ωB97M-V": 106.9, "PW6B95-D3(BJ)": 103.7, "PBE0-D3(BJ)": 117.6, "r²SCAN-D4": 136.0}], "agreement": {"margin": 4.0, "all methods": {"on_each_member's_sign": {"agree": 4, "disagree": 0}, "on_each_pair's_order": {"agree": 4, "disagree": 1, "too_close_to_tell": 1}}, "PW6B95-D3(BJ) against ωB97M-V": {"on_each_member's_sign": {"agree": 4, "disagree": 0}, "on_each_pair's_order": {"agree": 6, "disagree": 0}, "mean_difference": -0.65, "mean_absolute_difference_as_percent_of_the_mean_size": 5.2, "mean_absolute_difference_in_changes_between_members_as_percent_of_their_mean_size": 22.1}, "PBE0-D3(BJ) against ωB97M-V": {"on_each_member's_sign": {"agree": 4, "disagree": 0}, "on_each_pair's_order": {"agree": 6, "disagree": 0}, "mean_difference": 10.3, "mean_absolute_difference_as_percent_of_the_mean_size": 8.4, "mean_absolute_difference_in_changes_between_members_as_percent_of_their_mean_size": 8.8}, "r²SCAN-D4 against ωB97M-V": {"on_each_member's_sign": {"agree": 4, "disagree": 0}, "on_each_pair's_order": {"agree": 4, "disagree": 1, "too_close_to_tell": 1}, "mean_difference": 41.9, "mean_absolute_difference_as_percent_of_the_mean_size": 34.1, "mean_absolute_difference_in_changes_between_members_as_percent_of_their_mean_size": 36.6}}}]}